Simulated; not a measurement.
{"material": "Cmcm TiSi₂(010) on Pnna GeAsSe(001)", "family": "metals on semiconductors and insulators", "design": {"substrate": "GeAsSe", "film": "TiSi2 Cmcm", "fit": 1}, "method": "One abrupt interface between two stoichiometric slabs in vacuum, at 0 K, with the film strained to the substrate. Indices are on the axes of each space group's standard setting. Each crystal was relaxed beforehand in r²SCAN+rVV10 in VASP. The learned potential PET-MAD ranked its faces and endings, and with D3 chose the arrangement, and but for magnetic metals and some other magnets set the film's thinning and inner displacements and each slab's far face, which DFT holds as they are. r²SCAN+rVV10 in our DFT code (PAW, 480 eV, dipole correction) relaxed up to 6 Å on each side of the interface, and the same atoms of each slab alone, for up to three pairs of endings. The values are those of the pair with the highest work of separation less the cost of its two cuts, which is the potential's less what the bare slabs gain in DFT. Band edges are those of the unstrained bulk crystals in HSE06, plus any spin–orbit shift from r²SCAN in VASP, lined up by the atoms' potentials in each slab's middle, and followed to the interface along any field there.", "check_against_measurements": {"summary": "The barriers were compared with published measurements on 249 pairs, whatever face was measured and with a pair's two barriers related by its measured gap, and were 0.45 eV off for electrons and 0.53 for holes (root mean square), with the largest misses on wide gaps. Their differences between two substrates under one metal beat predicting none, though for electrons only narrowly without the gaps of over 5 eV, but those between two metals on one substrate didn't: they were 0.44 eV off against 0.38, though 70% of those measured at 0.2 eV or more had the right sign. The works were compared with those of 62 pairs, mostly from liquid drops on ceramics or glass and then raised by 28% (the median by which the solid metals' calculated surface energies exceed their liquids' measured surface tensions), and were 0.76 J/m² too high on average, most of all on nitrides, SiC and diamond, and their differences were worse than predicting none (1.04 against 0.54 J/m²). The dipole is unchecked. Where two metals' barriers were calculated to differ by 0.65 eV or more, the measured difference was typically a third of that, so a ranking of metals is the calculation's, and may not hold in real contacts. The 25 electron barriers that were calculated at 0.6 eV or less, with 1.5 eV or more for holes, were 0.5 eV too low on average. About a fifth of the library was added after this comparison: most of its magnets, ordered alloys and semimetals, every crystal of over 24 atoms, and those with Pr, Nd or a noble gas. Eleven electron barriers with those metals, seven of them Cr's, were then 0.77 eV off, or 0.43 without Cr on BN, which was 2.2 eV too low. Three more were stopped unfinished.", "properties": {"electron barrier": {"bar": "missed, with an error in a change of substrate of 0.63 eV, against a bar of 0.40 and 1.31 for predicting no change", "least_change_taken_as_resolved": "0.65 eV"}, "hole barrier": {"bar": "missed, with an error in a change of substrate of 0.80 eV, against a bar of 0.40 and 1.71 for predicting no change", "least_change_taken_as_resolved": "0.8 eV"}}, "failed": {"a barrier's change between two metals on one substrate": "an error of 0.44 eV, against a bar of 0.40 and 0.38 for predicting no change", "work of separation": "an error in a change of 1.04 J/m², against a bar of 0.45 and 0.54 for predicting no change"}}, "known_limit": "Against measurements of liquid metals on crystals with a gap, this method's works of separation did worse than predicting no change. They are those of ideal, clean faces, and can be many times the measured ones, above all on diamond, SiC and nitrides.", "warnings": ["Nothing tests how far the two crystals would react in time, or whether this interface could be grown. Other faces, endings or oxygen contents can give very different values."], "substrate": {"formula": "GeAsSe", "space_group": "Pnna", "lattice_lengths_A": [5.091, 10.189, 11.843], "face": "(001)", "cells_in_the_ending": 1, "outer_planes_before_relaxing": "As₂Se₂, Ge₃ at 1.6 Å, Ge at 1.8 Å", "on_the_relaxed_bare_face": "each element's outermost atom lies at a depth of 0.0 Å for Se, 0.3 Å for As and 1.5 Å for Ge", "hse06_gap_eV": 2.28, "r2scan_rvv10_gap_without_spin_orbit_coupling_eV": 1.83, "spin_orbit_coupling_included": true, "bare_ionisation_energy_eV": 6.04, "bare_electron_affinity_eV": 3.76}, "film": {"formula": "TiSi2", "space_group": "Cmcm", "lattice_lengths_A": [3.522, 13.501, 3.563], "face": "(010)", "cells_in_the_ending": 1, "outer_planes_before_relaxing": "Ti, Si at 0.6 Å, Si at 2.2 Å, Ti at 2.8 Å", "on_the_relaxed_bare_face": "each element's outermost atom lies at a depth of 0.0 Å for Ti and 0.1 Å for Si", "note": "The lattice lengths are the unstrained crystal's, and the bare levels the strained film's.", "bare_work_function_eV": 3.69}, "fit": "4 cells of TiSi₂(010) on 1 of GeAsSe(001), with [10-1] along [100], in 51.9 Å² and 96 atoms; the film is strained by +2.2% and +1.1% in the plane and −0.7% along its normal", "values": {"electron_barrier_eV": 0.72, "hole_barrier_eV": 1.56, "work_of_separation_J_per_m2": 1.66, "shortest_distance_across_A": 2.59, "interface_dipole_eV": -0.79}, "standard_errors": {}, "definitions": {"electron_barrier_eV": "The substrate's conduction edge less the Fermi level.", "hole_barrier_eV": "The Fermi level less the substrate's valence edge.", "work_of_separation_J_per_m2": "The energy to part the interface into two relaxed slabs, with the film still strained.", "shortest_distance_across_A": "The shortest distance between an atom of the substrate and one of the film.", "interface_dipole_eV": "How far joining raises the film's levels against the substrate's, from where a common vacuum level puts them."}, "search": ["the learned potential PET-MAD, with D3's dispersion, relaxed 40 placings of 3 pairs of endings, and has a work of separation of 1.98 J/m² for this one", "GeAsSe ends, before relaxing and in one cell of its face, in As₂Se₂, Ge₃ at 1.6 Å, Ge at 1.8 Å", "TiSi₂ ends, before relaxing and in one cell of its face, in Ti, Si at 0.6 Å, Si at 2.2 Å, Ti at 2.8 Å"], "other_endings": ["in the same DFT with TiSi₂ ending in Si, Ti at 0.6 Å, Si₂ at 2.6 Å, which ranks 0.76 J/m² behind: electron barrier 0.72 eV, hole barrier 1.56 eV, dipole −0.28 eV and work of separation 0.86 J/m², with a bare work function of 4.20 eV for TiSi₂ and Ti–As nearest across (its joined cell's furthest atom, of Se, moved 0.30 Å)"], "bonding": "shortest distance across 2.59 Å (Ti–As, the film's atom first); contacts within 1.17 times their covalent radii and 0.7 Å of both atoms' shortest: Ti–As 7.7 per nm² at 2.59–2.63 Å, Ti–Se 7.7 per nm² at 2.62–2.67 Å", "structure": {"cell_A": [[5.091, 0.0, 0.0], [0.0, 10.189, 0.0], [0.0, 0.0, 48.0]], "symbols": "Se Se As As Ge Ge Ge Ge As As Se Se Se Se As As Ge Ge Ge Ge As As Se Se Se Se As As Ge Ge Ge Ge As As Se Se Se Se As As Ge Ge Ge Ge As As Se Se Si Si Ti Si Si Ti Si Si Ti Si Si Ti Si Si Ti Si Si Ti Si Si Ti Si Si Ti Si Si Ti Si Si Ti Si Si Ti Si Si Ti Si Si Ti Si Si Ti Si Si Ti Si Si Ti", "substrate_atoms": 48, "positions_from_the_learned_potential_A": [[4.74, 1.58, 6.83], [2.9, 8.61, 6.83], [0.4, 5.96, 7.11], [2.15, 4.23, 7.11], [3.82, 10.19, 8.31], [1.52, 7.64, 8.51], [1.03, 2.56, 8.5], [3.82, 5.1, 8.71], [0.41, 9.31, 9.91], [2.15, 0.88, 9.91], [4.72, 3.49, 10.18], [2.92, 6.7, 10.18], [0.36, 6.69, 12.81], [2.18, 3.5, 12.81], [4.69, 0.87, 13.04], [2.95, 9.32, 13.04], [1.27, 5.09, 14.29], [3.6, 2.55, 14.47], [4.04, 7.64, 14.47], [1.27, 0.0, 14.64], [4.69, 4.22, 15.9], [2.95, 5.97, 15.9], [0.36, 8.6, 16.13], [2.18, 1.59, 16.13], [4.73, 1.59, 18.73], [2.91, 8.6, 18.73], [0.4, 5.97, 18.96], [2.15, 4.22, 18.96], [3.82, 0.0, 20.22], [1.5, 7.64, 20.39], [1.05, 2.55, 20.39], [3.82, 5.09, 20.57], [0.4, 9.32, 21.82], [2.15, 0.87, 21.82], [4.73, 3.5, 22.05], [2.91, 6.69, 22.05], [0.21, 6.54, 24.84], [2.32, 3.66, 24.84], [4.7, 0.94, 24.72], [2.93, 9.27, 24.72], [1.26, 5.1, 26.4], [3.8, 2.55, 26.32], [3.82, 7.65, 26.32], [1.27, 0.0, 26.23], [5.05, 3.82, 27.96], [2.57, 6.37, 27.96], [0.05, 8.91, 27.93], [2.48, 1.29, 27.94], [5.09, 1.28, 41.17], [2.54, 1.28, 41.15], [1.26, 0.01, 39.15], [1.26, 2.55, 38.69], [2.54, 8.92, 37.07], [2.54, 1.28, 36.47], [1.26, 0.01, 34.53], [1.27, 2.56, 34.5], [5.08, 1.28, 32.56], [2.54, 1.29, 31.96], [1.27, 0.0, 30.42], [3.81, 0.0, 29.82], [5.09, 6.38, 41.17], [2.54, 6.37, 41.15], [1.26, 5.1, 39.15], [1.26, 7.65, 38.69], [2.54, 3.83, 37.07], [2.54, 6.38, 36.47], [1.26, 5.1, 34.52], [1.26, 7.65, 34.5], [5.08, 6.38, 32.55], [2.53, 6.37, 31.92], [1.26, 5.1, 30.32], [3.81, 5.1, 29.84], [2.54, 8.93, 41.17], [5.08, 8.92, 41.15], [3.81, 7.65, 39.15], [3.81, 0.01, 38.69], [5.08, 6.38, 37.07], [5.08, 8.92, 36.47], [3.81, 7.65, 34.53], [3.81, 0.01, 34.5], [2.53, 8.92, 32.56], [5.07, 8.91, 31.96], [3.81, 7.65, 30.36], [1.27, 7.66, 29.83], [2.54, 3.83, 41.17], [5.08, 3.83, 41.15], [3.81, 2.56, 39.15], [3.81, 5.1, 38.69], [5.08, 1.28, 37.07], [5.08, 3.83, 36.47], [3.81, 2.56, 34.53], [3.81, 5.1, 34.49], [2.54, 3.83, 32.55], [5.09, 3.83, 31.93], [3.81, 2.54, 30.36], [1.26, 2.54, 29.83]], "relaxed_positions_A": [[4.74, 1.58, 6.83], [2.9, 8.61, 6.83], [0.4, 5.96, 7.11], [2.15, 4.23, 7.11], [3.82, 10.19, 8.31], [1.52, 7.64, 8.51], [1.03, 2.56, 8.5], [3.82, 5.1, 8.71], [0.41, 9.31, 9.91], [2.15, 0.88, 9.91], [4.72, 3.49, 10.18], [2.92, 6.7, 10.18], [0.36, 6.69, 12.81], [2.18, 3.5, 12.81], [4.69, 0.87, 13.04], [2.95, 9.32, 13.04], [1.27, 5.09, 14.29], [3.6, 2.55, 14.47], [4.04, 7.64, 14.47], [1.27, 0.0, 14.64], [4.69, 4.22, 15.9], [2.95, 5.97, 15.9], [0.36, 8.6, 16.13], [2.18, 1.59, 16.13], [4.73, 1.59, 18.73], [2.91, 8.6, 18.73], [0.4, 5.97, 18.96], [2.15, 4.22, 18.96], [3.82, 0.0, 20.22], [1.5, 7.64, 20.39], [1.05, 2.55, 20.39], [3.82, 5.09, 20.57], [0.4, 9.32, 21.82], [2.15, 0.87, 21.82], [4.73, 3.5, 22.05], [2.91, 6.69, 22.05], [0.23, 6.55, 24.82], [2.3, 3.65, 24.82], [4.68, 0.92, 24.7], [2.95, 9.28, 24.7], [1.27, 5.1, 26.41], [3.79, 2.55, 26.31], [3.83, 7.65, 26.31], [1.27, 0.0, 26.22], [5.04, 3.82, 27.95], [2.58, 6.38, 27.95], [0.05, 8.91, 27.91], [2.48, 1.28, 27.91], [5.09, 1.28, 41.2], [2.54, 1.28, 41.18], [1.26, 0.01, 39.18], [1.26, 2.55, 38.72], [2.54, 8.92, 37.1], [2.54, 1.28, 36.5], [1.26, 0.0, 34.54], [1.26, 2.56, 34.52], [5.08, 1.28, 32.55], [2.54, 1.29, 31.97], [1.26, 0.0, 30.4], [3.81, 0.0, 29.84], [5.09, 6.38, 41.2], [2.54, 6.37, 41.18], [1.26, 5.1, 39.18], [1.26, 7.65, 38.72], [2.54, 3.83, 37.1], [2.54, 6.37, 36.5], [1.26, 5.1, 34.53], [1.26, 7.64, 34.52], [5.08, 6.37, 32.55], [2.53, 6.36, 31.93], [1.26, 5.1, 30.3], [3.81, 5.1, 29.84], [2.54, 8.92, 41.2], [5.08, 8.92, 41.18], [3.81, 7.65, 39.18], [3.81, 0.0, 38.72], [5.08, 6.37, 37.1], [5.08, 8.92, 36.5], [3.81, 7.64, 34.54], [3.81, 0.0, 34.52], [2.54, 8.92, 32.55], [5.08, 8.91, 31.97], [3.82, 7.65, 30.35], [1.28, 7.65, 29.84], [2.54, 3.83, 41.2], [5.08, 3.82, 41.18], [3.81, 2.55, 39.18], [3.81, 5.1, 38.72], [5.08, 1.28, 37.1], [5.08, 3.83, 36.5], [3.81, 2.55, 34.54], [3.81, 5.1, 34.52], [2.54, 3.83, 32.55], [5.09, 3.83, 31.93], [3.81, 2.55, 30.35], [1.25, 2.55, 29.84]], "largest_force_eV_per_A": 0.011}, "run_times": ["structure search with the learned potential PET-MAD and D3 (96 atoms): 210 s on 16 vCPUs (AMD EPYC).", "r²SCAN+rVV10 potentials and edges of a bulk crystal in our DFT code (24 atoms): 32 s on 16 vCPUs (Intel Xeon).", "HSE06 band edges of a bulk crystal in our DFT code (24 atoms): 33 s on 60 vCPUs (Intel Xeon).", "r²SCAN+rVV10 relaxation of a slab in our DFT code, 5 runs (48 to 96 atoms): 34 to 292 s each on 16 vCPUs (AMD EPYC).", "r²SCAN+rVV10 single point of a slab in our DFT code, 5 runs (48 to 96 atoms): 15 to 243 s each on 16 vCPUs (AMD EPYC, Intel Xeon)."]}